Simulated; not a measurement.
{"reaction": "RhH(CO)4 + O → Rh(CO)4 + OH", "what": "Abstraction in the gas: O takes H from Rh.", "about": "One reaction of two uncharged molecules in the gas. The first is a precursor for atomic layer or chemical vapour deposition, a fragment of one or the product of its earlier exchanges, and the other a co-reactant, etchant, by-product or radical that it may meet. Such reactions run where doses overlap, and are only analogues of those on a surface. The reaction was listed by rule, so the same pair may react faster in another way, and its molecules may never have been made. Each is taken as a monomer, though some, such as BH3 and many of Al's, dimerise. Formulas show which atoms are joined, and no multiple bonds.", "method": {"program": "PySCF 2.15.1, in Gaussian basis sets with density fitting. Elements beyond Kr have scalar-relativistic core potentials, and lighter ones no relativity.", "search": "The learned potential OrbMol-v2 searched each molecule's shapes, conformers and spins. It sought the path from random guesses with the bonds half made, and by drawing the free molecules together, and followed each saddle down on both sides. Isomers of one complex are taken to interconvert freely.", "structures": "The lowest few forms of each molecule and the lowest path's saddles were relaxed in ωB97X-D3(BJ), in def2-TZVP with def2-SVP on C and H. So were that path's intermediates, and the reactants' complex and the deepest one where the potential binds them by over 34 kJ/mol, in one whole spin. That functional also gave the harmonic vibrations (by finite differences), the dipoles, the Mayer bond orders and the Hirshfeld charges, whose free atoms are spherical, spin-restricted Hartree–Fock ones.", "energies": "Single points on those structures in def2-TZVPD, with no counterpoise correction. ωB97M-V is the main method, and each molecule has the spin that is lowest in it. Open shells are unrestricted, and so is a singlet saddle, pair's complex or molecule with a partly filled d shell, where ωB97X-D3(BJ) finds that lower. Those states were tested for stability only in that functional, from which the others start. The d⁰ molecules of Cr, Ru and Os were tested too, unless a doubt says otherwise, but are taken as open shells only where all four functionals prefer that by 8 kJ/mol or more, since exact exchange favours it. Other singlet molecules are restricted and untested. r²SCAN has no exact exchange, and usually puts barriers too low. Spin–orbit coupling is left out, but for the levels of free O, OH and halogen atoms, which are from separate first-order PBE0 runs in our DFT code.", "CCSD(T)": "On restricted Hartree–Fock orbitals with a frozen core, in def2-TZVPP, plus MP2's change on going to def2-QZVPP. It isn't extrapolated to a complete basis. Transition metals' outer s and p shells, and the d shells of Ga to Br and In to I, are correlated in these valence bases with no counterpoise correction, which overbinds their saddles and complexes (by up to 26 kJ/mol, or 39%, in a few tests in MP2).", "thermal_terms": "Ideal gases at 1 bar, of rigid rotors with unscaled harmonic vibrations, each in one conformer. The entropy of modes under about 100 cm⁻¹ is damped by Grimme's formula. All the methods share these terms.", "rates": "Transition-state theory from the free reactants over each saddle, with Eckart's tunnelling. That is in series with their meeting, as hard spheres 5 Å across, and with the products' parting, by detailed balance with such a meeting (or for a single product, with its falling apart at kT/h). They're forward rates, in the limit of high pressure, with any complex in a steady state. An error of 10 kJ/mol changes one eightfold at 300 °C. The shared entropies' error can be tenfold too, and isn't in the spread."}, "known_errors": ["Against measurements on small molecules, ωB97M-V missed three of our five marks. Its reaction enthalpies are off by 7 kJ/mol on average (8%) in 27 cases with no transition metal, which passed, and by 20 (24%) in 14 with one, which missed. Its 16 rates of abstraction are off threefold on average, which passed. Its 12 other rates are off twentyfold, and their changes between like cases by 106%, which missed. The worst are its only two of transition metals: Ti(NMe2)4 with NH3 is ten million times too slow, for no known reason, and Fe(CO)4 with H2, which changes spin, 20,000 times too fast. Its 20 activation energies are off by 7 kJ/mol (42%), which missed. In that order CCSD(T), which lacks that Ti case, is off by 6%, 16%, elevenfold, eightfold and 21%. Four more cases have no calculated rate. Nearly all the rates are of silanes and germanes, and none is of Mo, W, Ru, Rh or Ir, nor of an exchange between centres, a silylation, an addition to an oxo or a transfer of O.", "In 47 random cases with a rate, most of them small, a separate search from other random starts gave one over ten times higher in 1 (2%), by 300,000 times, and over ten times lower in 2.", "DFT refines only the potential's lowest saddle for a stage, unless that fails. "], "molecules": {"RhH(CO)4": {"spin": "singlet", "reacting_bonds": ["Rh–H 1.58 Å, order 0.78"], "charges_e": ["Rh +0.16"], "dipole_D": 0.74, "symmetry_number": 3}, "O": {"spin": "triplet", "dipole_D": 0.0, "symmetry_number": 1}, "Rh(CO)4": {"spin": "doublet", "charges_e": ["Rh +0.12"], "dipole_D": 0.0, "symmetry_number": 4}, "OH": {"spin": "doublet", "reacting_bonds": ["O–H 0.98 Å, order 0.99"], "charges_e": ["O -0.17"], "dipole_D": 1.75, "symmetry_number": 1}}, "reaction_enthalpy_at_298_K_kJ_mol": {"ωB97M-V": -141.7, "PW6B95-D3(BJ)": -153.2, "PBE0-D3(BJ)": -152.0, "r²SCAN-D4": -156.3, "CCSD(T)": -132.3, "range": "24.0 kJ/mol, 16% of their mean size", "signs": "agree"}, "of_which_zero_point_kJ_mol": -2.0, "reaction_entropy_at_298_K_J_mol_K": 28.5, "ωB97M-V_reaction_free_energy_at_1_bar_kJ_mol": {"100 °C": -152.2, "200 °C": -154.9, "300 °C": -157.5, "400 °C": -160.1}, "paths": [{"whole_spin": "triplet", "tries": 192, "path": "The lowest found. A lower one may exist.", "stages": [{"saddle_between": "the reactants' complex and the products' complex, by descents in DFT", "imaginary_mode_cm-1": "54i", "enthalpy_over_the_free_reactants_at_298_K_kJ_mol": {"ωB97M-V": -6.5, "PW6B95-D3(BJ)": -9.0, "PBE0-D3(BJ)": -9.3, "r²SCAN-D4": -14.0, "CCSD(T)": -0.9, "range": "13.1 kJ/mol, of values near zero", "signs": "too near zero to tell"}, "of_which_zero_point_kJ_mol": -1.0, "entropy_at_298_K_J_mol_K": -94.9, "parting": ["Rh–H 1.59 Å, order 0.72"], "forming": ["O–H 1.95 Å, order 0.07"], "charge_on_the_first_reactants_atoms_e": 0.02, "spin_on_them": 0.11, "structure_Å": "Rh 0.00 0.00 0.00; C -1.76 -0.45 -0.74; O -2.79 -0.73 -1.12; C 0.82 0.65 -1.68; O 1.29 1.01 -2.64; C 1.28 -1.45 0.35; O 1.99 -2.30 0.60; C 0.18 1.68 1.00; O 0.27 2.64 1.60; H -0.66 -0.55 1.33; O -0.90 -0.23 3.24"}], "lowest_complexes_found": [{"what": "the products' complex", "enthalpy_over_the_free_reactants_at_298_K_kJ_mol": {"ωB97M-V": -227.7, "PW6B95-D3(BJ)": -230.7, "PBE0-D3(BJ)": -219.3, "r²SCAN-D4": -237.5, "range": "18.2 kJ/mol, 8% of their mean size", "signs": "agree"}, "entropy_at_298_K_J_mol_K": -80.7, "parting": ["Rh–H 2.55 Å, order 0.02"], "forming": ["O–H 0.97 Å, order 0.98"], "other_bonds_between_the_two": ["Rh–O 2.04 Å, order 0.82"], "charge_on_the_first_reactants_atoms_e": 0.45, "spin_on_them": 1.69}, {"what": "the reactants' complex", "enthalpy_over_the_free_reactants_at_298_K_kJ_mol": {"ωB97M-V": -45.6, "PW6B95-D3(BJ)": -47.4, "PBE0-D3(BJ)": -34.9, "r²SCAN-D4": -60.0, "range": "25.1 kJ/mol, 53% of their mean size", "signs": "agree"}, "entropy_at_298_K_J_mol_K": -79.0, "parting": ["Rh–H 1.58 Å, order 0.87"], "forming": ["O–H 2.45 Å, order 0.04"], "other_bonds_between_the_two": ["Rh–O 1.97 Å, order 0.81"], "charge_on_the_first_reactants_atoms_e": 0.36, "spin_on_them": 1.04}]}], "rates": {"°C": [100, 200, 300, 400], "log10_rate_constant_cm3_per_molecule_and_s": {"ωB97M-V": [-10.6, -10.7, -10.7, -10.7], "PW6B95-D3(BJ)": [-10.2, -10.4, -10.5, -10.5], "PBE0-D3(BJ)": [-10.2, -10.4, -10.5, -10.5], "r²SCAN-D4": [-9.7, -9.9, -10.1, -10.2], "CCSD(T)": [-11.3, -11.3, -11.2, -11.2], "range": [1.6, 1.4, 1.1, 1.0]}, "ωB97M-V_log10_chance_per_collision": [-1.3, -1.5, -1.6, -1.6], "ωB97M-V_limited_at_300_°C_by": "a saddle", "ωB97M-V_tunnelling_factor_at_the_highest_saddle": [1.0, 1.0, 1.0, 1.0]}, "doubts": ["Some of these results are doubtful; see the notes after them."], "notes_on_the_results": {"doubts": ["DFT didn't confirm the potential's lowest saddle for a stage of the triplet path, so the one given is from its next, which was up to 39 kJ/mol higher.", "Its highest saddle lies below the free reactants in electronic energy, where transition-state theory overstates the rate. No barrier was sought on the way into the complex before it."]}, "run_times": ["search over shapes, conformers and spins, with the learned potential OrbMol-v2, 3 runs (2 to 10 atoms): 9 to 42 s each on 4 vCPUs (Intel Xeon).", "ωB97X-D3(BJ) relaxations and vibrations, and single points in four functionals, in PySCF, 2 runs (9 to 10 atoms): 623 to 770 s each on 8 vCPUs (AMD EPYC).", "ωB97X-D3(BJ) relaxations and vibrations, and single points in four functionals, in PySCF, 2 runs (1 to 2 atoms): 5 to 7 s each on 4 vCPUs (AMD EPYC).", "search for a reaction's path, with the learned potential OrbMol-v2, 2 runs (11 atoms): 188 to 379 s each on 16 vCPUs (AMD EPYC).", "ωB97X-D3(BJ) saddle search and vibrations, and single points in four functionals, in PySCF (11 atoms): 9,473 s on 8 vCPUs (AMD EPYC).", "ωB97X-D3(BJ) relaxation of a complex, its vibrations, and single points in four functionals, in PySCF, 2 runs (11 atoms): 1,916 to 2,383 s each on 8 vCPUs (AMD EPYC).", "CCSD(T) in a triple-zeta basis, and MP2 in that and a quadruple-zeta one, in PySCF, 2 runs (9 to 11 atoms): 8,027 to 18,948 s each on 32 vCPUs (AMD EPYC).", "CCSD(T) in a triple-zeta basis, and MP2 in that and a quadruple-zeta one, in PySCF (10 atoms): 1,965 s on 16 vCPUs (AMD EPYC).", "CCSD(T) in a triple-zeta basis, and MP2 in that and a quadruple-zeta one, in PySCF, 2 runs (1 to 2 atoms): 5 s each on 4 vCPUs (AMD EPYC)."]}